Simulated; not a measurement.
{"material": "P2/c LuTaO₄(010) on P-3m1 La₂O₃(0001)", "family": "junctions of semiconductors and insulators", "design": {"substrate": "La2O3", "film": "LuTaO4", "fit": 1}, "method": "One abrupt interface between two stoichiometric slabs in vacuum, at 0 K, with the film strained to the substrate. Indices are on the axes of each space group's standard setting. Each crystal was relaxed beforehand in r²SCAN+rVV10 in VASP. The learned potential PET-MAD ranked its faces and endings, and with D3 chose the arrangement, and but for magnetic metals and some other magnets set the film's thinning and inner displacements and each slab's far face, which DFT holds as they are. r²SCAN+rVV10 in our DFT code (PAW, 480 eV, dipole correction) relaxed up to 6 Å on each side of the interface, and the same atoms of each slab alone, for up to three pairs of endings. The values are those of the pair with the highest work of separation less the cost of its two cuts, which is the potential's less what the bare slabs gain in DFT. Band edges are those of the unstrained bulk crystals in HSE06, plus any spin–orbit shift from r²SCAN in VASP, lined up by the atoms' potentials in each slab's middle, and followed to the interface along any field there.", "check_against_measurements": {"summary": "The valence offsets were compared with published measurements on 103 pairs, whatever face was measured, and the conduction offsets on 40, many of them derived from measured gaps. They were 0.91 and 0.93 eV off (root mean square). Half of the valence offsets were within 0.38 eV, but 19 missed by over 1 eV, and the worst by 3.9 eV. Sorted afterwards, those with a face that is said to be made neutral by a partly filled plane, or with a warning of a field, did no better than predicting no change, and those with a gap of over 6 eV were about 1.2 eV off. The work and the dipole are unchecked. About a fifth of the library was added after this comparison: most of its magnets, ordered alloys and semimetals, every crystal of over 24 atoms, and those with Pr, Nd or a noble gas.", "properties": {"valence offset": {"bar": "missed, with a mean error in a change of 0.92 eV, against a bar of 0.35 and 1.76 for predicting no change", "least_change_taken_as_resolved": "0.95 eV"}, "conduction offset": {"bar": "missed, with a mean error in a change of 0.70 eV, against a bar of 0.35 and 1.42 for predicting no change", "least_change_taken_as_resolved": "0.95 eV"}}}, "known_limit": "Where our DFT code holds a lanthanide's 4f shell in the core, it uses pslibrary's PAW files with an added f projector. That projector was set by agreement with VASP, so a repeat in VASP isn't wholly independent.", "warnings": ["The 4f electrons of Lu are held in the core, as for a trivalent atom, by pslibrary's PAW files with an added f projector that was set by agreement with VASP.", "Nothing tests how far the two crystals would react in time, or whether this interface could be grown. Other faces, endings or oxygen contents can give very different values."], "substrate": {"formula": "La2O3", "space_group": "P-3m1", "lattice_lengths_A": [3.924, 3.924, 6.077], "face": "(0001)", "cells_in_the_ending": 1, "outer_planes_before_relaxing": "O, La at 0.7 Å, O at 2.1 Å", "on_the_relaxed_bare_face": "each element's outermost atom lies at a depth of 0.0 Å for O and 0.6 Å for La", "hse06_gap_eV": 5.27, "r2scan_rvv10_gap_without_spin_orbit_coupling_eV": 4.18, "spin_orbit_coupling_included": true, "bare_ionisation_energy_eV": 6.37, "bare_electron_affinity_eV": 1.09}, "film": {"formula": "LuTaO4", "space_group": "P2/c", "lattice_lengths_A": [5.021, 5.373, 5.188], "face": "(010)", "cells_in_the_ending": 1, "outer_planes_before_relaxing": "O₂, Lu at 0.8 Å, Ta at 1.2 Å, O₂ at 1.9 Å", "on_the_relaxed_bare_face": "each element's outermost atom lies at a depth of 0.0 Å for O, 1.0 Å for Lu and 1.1 Å for Ta", "note": "The lattice lengths are the unstrained crystal's, and the bare levels the strained film's.", "hse06_gap_eV": 5.71, "r2scan_rvv10_gap_without_spin_orbit_coupling_eV": 4.63, "spin_orbit_coupling_included": true, "bare_ionisation_energy_eV": 9.0, "bare_electron_affinity_eV": 3.29}, "fit": "2 cells of LuTaO₄(010) on 4 of La₂O₃(0001), with [101] along [1-100], in 53.3 Å² and 156 atoms; the film is strained by +4.2% and −1.2% in the plane and −1.9% along its normal", "values": {"valence_offset_eV": -1.6, "conduction_offset_eV": -1.16, "work_of_separation_J_per_m2": 1.26, "shortest_distance_across_A": 2.15, "interface_dipole_eV": 1.03, "alignment": "staggered (type II), with the lower conduction edge in LuTaO₄ and the higher valence edge in La₂O₃"}, "standard_errors": {}, "definitions": {"valence_offset_eV": "The film's valence edge less the substrate's.", "conduction_offset_eV": "The film's conduction edge less the substrate's.", "work_of_separation_J_per_m2": "The energy to part the interface into two relaxed slabs, with the film still strained.", "shortest_distance_across_A": "The shortest distance between an atom of the substrate and one of the film.", "interface_dipole_eV": "How far joining raises the film's levels against the substrate's, from where a common vacuum level puts them."}, "search": ["the learned potential PET-MAD, with D3's dispersion, relaxed 32 placings, and has a work of separation of 1.40 J/m² for this one", "La₂O₃ ends, before relaxing and in one cell of its face, in O, La at 0.7 Å, O at 2.1 Å", "LuTaO₄ ends, before relaxing and in one cell of its face, in O₂, Lu at 0.8 Å, Ta at 1.2 Å, O₂ at 1.9 Å"], "other_endings": [], "bonding": "shortest distance across 2.15 Å (Lu–O, the film's atom first); contacts within 1.17 times their covalent radii and 0.7 Å of both atoms' shortest: Lu–O 3.7 per nm² at 2.15 Å, O–La 7.5 per nm² at 2.53–2.55 Å", "structure": {"cell_A": [[0.0, 6.797, 0.0], [-7.848, 0.0, 0.0], [0.0, 0.0, 51.84]], "symbols": "O La O La O O La O La O O La O La O O La O La O O La O La O O La O La O O La O La O O La O La O O La O La O O La O La O O La O La O O La O La O O O Lu Ta O O O O Ta Lu O O O O Lu Ta O O O O Ta Lu O O O O Lu Ta O O O O Ta Lu O O O O Lu Ta O O O O Ta Lu O O O O Lu Ta O O O O Ta Lu O O O O Lu Ta O O O O Ta Lu O O O O Lu Ta O O O O Ta Lu O O O O Lu Ta O O O O Ta Lu O O", "substrate_atoms": 60, "positions_from_the_learned_potential_A": [[-3.93, 2.26, 6.63], [-1.96, 1.13, 7.26], [-3.92, 0.01, 8.79], [-3.93, 2.26, 10.28], [-1.96, 1.13, 10.96], [-3.92, 2.27, 12.72], [-1.96, 1.13, 13.38], [-3.92, 0.0, 14.87], [-3.92, 2.27, 16.36], [-1.96, 1.13, 17.02], [-3.98, 2.2, 18.75], [-2.01, 1.09, 19.46], [-3.7, 6.47, 21.1], [-3.97, 2.21, 22.53], [-2.03, 0.96, 23.62], [-5.89, 5.66, 6.63], [-3.93, 4.53, 7.26], [-5.88, 3.4, 8.79], [-5.89, 5.66, 10.28], [-3.92, 4.53, 10.96], [-5.89, 5.66, 12.72], [-3.92, 4.53, 13.38], [-5.89, 3.4, 14.87], [-5.89, 5.66, 16.36], [-3.92, 4.53, 17.02], [-5.92, 5.73, 18.92], [-3.88, 4.49, 19.46], [-5.34, 3.55, 21.02], [-5.71, 5.55, 22.4], [-3.9, 4.37, 23.62], [-0.0, 2.26, 6.63], [-5.89, 1.13, 7.26], [-7.85, 0.01, 8.79], [-0.0, 2.26, 10.28], [-5.88, 1.13, 10.96], [-0.0, 2.27, 12.72], [-5.89, 1.13, 13.38], [0.0, 0.0, 14.87], [-0.0, 2.27, 16.36], [-5.89, 1.13, 17.02], [-7.82, 2.33, 18.92], [-5.88, 1.2, 19.55], [-0.56, 0.15, 21.03], [-0.2, 2.15, 22.41], [-6.0, 1.05, 22.11], [-1.96, 5.66, 6.63], [-0.0, 4.53, 7.26], [-1.96, 3.4, 8.79], [-1.96, 5.66, 10.28], [-7.85, 4.53, 10.96], [-1.96, 5.66, 12.72], [-0.0, 4.53, 13.38], [-1.96, 3.4, 14.87], [-1.96, 5.66, 16.36], [-0.0, 4.53, 17.02], [-1.91, 5.6, 18.75], [-0.01, 4.6, 19.55], [-2.2, 3.08, 21.11], [-1.94, 5.6, 22.53], [-7.75, 4.44, 22.11], [-2.94, 0.63, 45.21], [-3.0, 4.47, 45.21], [-2.97, 2.55, 44.21], [-2.97, 5.95, 44.12], [-5.02, 2.54, 43.4], [-4.84, 5.96, 43.39], [-2.86, 4.29, 42.57], [-3.08, 0.81, 42.57], [-4.93, 0.85, 41.9], [-4.93, 4.25, 41.56], [-5.27, 6.25, 40.71], [-4.59, 2.26, 40.72], [-2.66, 0.56, 39.9], [-3.28, 4.55, 39.9], [-2.97, 2.55, 39.03], [-2.97, 5.95, 38.7], [-5.06, 2.53, 37.97], [-4.8, 5.97, 37.97], [-2.84, 4.27, 37.3], [-3.1, 0.83, 37.3], [-4.93, 0.85, 36.57], [-4.93, 4.25, 36.24], [-5.24, 6.24, 35.37], [-4.62, 2.26, 35.37], [-2.66, 0.56, 34.63], [-3.28, 4.55, 34.63], [-2.97, 2.55, 33.76], [-2.97, 5.95, 33.43], [-5.06, 2.53, 32.69], [-4.8, 5.97, 32.69], [-2.84, 4.27, 32.03], [-3.1, 0.83, 32.03], [-4.93, 0.85, 31.3], [-4.93, 4.25, 30.96], [-5.24, 6.24, 30.09], [-4.62, 2.26, 30.09], [-2.63, 0.55, 29.26], [-3.31, 4.55, 29.26], [-2.98, 2.55, 28.46], [-2.96, 5.95, 28.09], [-5.05, 2.48, 27.42], [-4.81, 5.97, 27.38], [-2.82, 4.23, 26.58], [-3.12, 0.84, 26.59], [-5.05, 0.83, 25.99], [-4.78, 4.25, 25.62], [-5.34, 6.24, 24.79], [-5.09, 2.23, 24.78], [-6.86, 4.03, 45.21], [-6.93, 1.07, 45.21], [-6.9, 5.95, 44.21], [-6.89, 2.55, 44.12], [-1.1, 5.94, 43.4], [-0.92, 2.56, 43.39], [-6.79, 0.89, 42.57], [-7.0, 4.21, 42.57], [-1.01, 4.25, 41.9], [-1.01, 0.85, 41.56], [-1.35, 2.85, 40.71], [-0.67, 5.65, 40.72], [-6.58, 3.96, 39.9], [-7.21, 1.15, 39.9], [-6.89, 5.95, 39.03], [-6.89, 2.55, 38.7], [-1.13, 5.93, 37.97], [-0.88, 2.57, 37.97], [-6.76, 0.87, 37.3], [-7.02, 4.23, 37.3], [-1.0, 4.25, 36.57], [-1.01, 0.85, 36.24], [-1.32, 2.85, 35.37], [-0.69, 5.66, 35.37], [-6.58, 3.96, 34.63], [-7.21, 1.15, 34.63], [-6.89, 5.95, 33.76], [-6.89, 2.55, 33.43], [-1.13, 5.93, 32.69], [-0.88, 2.57, 32.69], [-6.76, 0.87, 32.03], [-7.02, 4.23, 32.03], [-1.0, 4.25, 31.3], [-1.01, 0.85, 30.96], [-1.32, 2.85, 30.09], [-0.69, 5.66, 30.09], [-6.55, 3.95, 29.3], [-7.24, 1.16, 29.3], [-6.89, 5.95, 28.47], [-6.9, 2.55, 28.12], [-1.12, 5.92, 27.4], [-0.91, 2.62, 27.41], [-6.87, 0.85, 26.68], [-6.92, 4.29, 26.69], [-0.88, 4.26, 25.99], [-1.17, 0.88, 25.62], [-0.65, 2.88, 24.78], [-0.78, 5.67, 24.78]], "relaxed_positions_A": [[-3.93, 2.26, 6.63], [-1.96, 1.13, 7.26], [-3.92, 0.01, 8.79], [-3.93, 2.26, 10.28], [-1.96, 1.13, 10.96], [-3.92, 2.27, 12.72], [-1.96, 1.13, 13.38], [-3.92, 0.0, 14.87], [-3.92, 2.27, 16.36], [-1.96, 1.13, 17.02], [-3.97, 2.21, 18.76], [-2.0, 1.09, 19.46], [-3.71, 6.53, 21.11], [-3.96, 2.22, 22.53], [-2.03, 0.97, 23.64], [-5.89, 5.66, 6.63], [-3.93, 4.53, 7.26], [-5.88, 3.4, 8.79], [-5.89, 5.66, 10.28], [-3.92, 4.53, 10.96], [-5.89, 5.66, 12.72], [-3.92, 4.53, 13.38], [-5.89, 3.4, 14.87], [-5.89, 5.66, 16.36], [-3.92, 4.53, 17.02], [-5.92, 5.73, 18.94], [-3.89, 4.49, 19.46], [-5.37, 3.55, 21.03], [-5.72, 5.58, 22.4], [-3.89, 4.38, 23.65], [-0.0, 2.26, 6.63], [-5.89, 1.13, 7.26], [-7.85, 0.01, 8.79], [-0.0, 2.26, 10.28], [-5.88, 1.13, 10.96], [0.0, 2.27, 12.72], [-5.89, 1.13, 13.38], [0.0, 0.0, 14.87], [0.0, 2.27, 16.36], [-5.89, 1.13, 17.02], [-7.82, 2.33, 18.95], [-5.88, 1.2, 19.55], [-0.53, 0.14, 21.04], [-0.18, 2.18, 22.4], [-6.0, 1.07, 22.19], [-1.96, 5.66, 6.63], [-0.0, 4.53, 7.26], [-1.96, 3.4, 8.79], [-1.96, 5.66, 10.28], [-7.85, 4.53, 10.96], [-1.96, 5.66, 12.72], [0.0, 4.53, 13.38], [-1.96, 3.4, 14.87], [-1.96, 5.66, 16.36], [0.0, 4.53, 17.02], [-1.91, 5.61, 18.76], [-0.0, 4.59, 19.55], [-2.19, 3.13, 21.11], [-1.93, 5.61, 22.53], [-7.75, 4.46, 22.2], [-2.93, 0.63, 45.17], [-3.0, 4.47, 45.17], [-2.97, 2.55, 44.17], [-2.96, 5.95, 44.08], [-5.02, 2.54, 43.35], [-4.84, 5.96, 43.35], [-2.86, 4.29, 42.52], [-3.08, 0.81, 42.52], [-4.93, 0.85, 41.86], [-4.93, 4.25, 41.52], [-5.27, 6.25, 40.67], [-4.59, 2.26, 40.67], [-2.65, 0.56, 39.86], [-3.28, 4.55, 39.86], [-2.96, 2.55, 38.99], [-2.96, 5.95, 38.66], [-5.05, 2.53, 37.92], [-4.8, 5.97, 37.92], [-2.83, 4.27, 37.26], [-3.09, 0.83, 37.26], [-4.92, 0.85, 36.53], [-4.93, 4.25, 36.19], [-5.24, 6.25, 35.32], [-4.61, 2.26, 35.32], [-2.65, 0.56, 34.59], [-3.28, 4.55, 34.59], [-2.96, 2.55, 33.72], [-2.96, 5.95, 33.38], [-5.05, 2.53, 32.65], [-4.8, 5.97, 32.65], [-2.83, 4.27, 31.99], [-3.09, 0.83, 31.99], [-4.92, 0.85, 31.25], [-4.93, 4.25, 30.92], [-5.24, 6.25, 30.05], [-4.61, 2.26, 30.05], [-2.62, 0.57, 29.25], [-3.32, 4.54, 29.25], [-2.97, 2.55, 28.41], [-2.96, 5.95, 28.08], [-5.04, 2.47, 27.43], [-4.81, 5.98, 27.39], [-2.82, 4.23, 26.59], [-3.1, 0.84, 26.59], [-5.05, 0.84, 25.99], [-4.76, 4.26, 25.61], [-5.34, 6.24, 24.81], [-5.1, 2.26, 24.81], [-6.86, 4.03, 45.17], [-6.92, 1.07, 45.17], [-6.89, 5.95, 44.17], [-6.89, 2.55, 44.08], [-1.09, 5.94, 43.35], [-0.91, 2.56, 43.35], [-6.78, 0.89, 42.52], [-7.0, 4.21, 42.52], [-1.0, 4.25, 41.86], [-1.0, 0.85, 41.52], [-1.34, 2.85, 40.67], [-0.66, 5.65, 40.67], [-6.57, 3.96, 39.86], [-7.2, 1.15, 39.86], [-6.89, 5.95, 38.99], [-6.89, 2.55, 38.66], [-1.13, 5.93, 37.92], [-0.87, 2.57, 37.92], [-6.76, 0.88, 37.26], [-7.02, 4.23, 37.26], [-1.0, 4.25, 36.53], [-1.0, 0.85, 36.19], [-1.32, 2.85, 35.32], [-0.69, 5.66, 35.32], [-6.57, 3.96, 34.59], [-7.2, 1.15, 34.59], [-6.89, 5.95, 33.72], [-6.89, 2.55, 33.38], [-1.13, 5.93, 32.65], [-0.87, 2.57, 32.65], [-6.76, 0.88, 31.99], [-7.02, 4.23, 31.99], [-1.0, 4.25, 31.25], [-1.0, 0.85, 30.92], [-1.32, 2.85, 30.05], [-0.69, 5.66, 30.05], [-6.54, 3.96, 29.3], [-7.24, 1.14, 29.29], [-6.89, 5.95, 28.43], [-6.9, 2.55, 28.11], [-1.11, 5.91, 27.41], [-0.91, 2.62, 27.42], [-6.88, 0.86, 26.68], [-6.91, 4.28, 26.69], [-0.88, 4.26, 25.99], [-1.17, 0.88, 25.61], [-0.63, 2.86, 24.8], [-0.78, 5.68, 24.8]], "largest_force_eV_per_A": 0.06}, "notes_on_the_results": {"warnings": ["In the slab of LuTaO₄, the elements' potentials have shifted from the bulk's by amounts that differ by 0.32 eV, and their mean places its edges."]}, "run_times": ["structure search with the learned potential PET-MAD and D3 (156 atoms): 180 s on 16 vCPUs (Intel Xeon).", "r²SCAN+rVV10 potentials and edges of a bulk crystal in our DFT code (5 atoms): 6 s on 16 vCPUs (AMD EPYC).", "HSE06 band edges of a bulk crystal in our DFT code (5 atoms): 7 s on 16 vCPUs (AMD EPYC).", "r²SCAN+rVV10 potentials and edges of a bulk crystal in our DFT code (12 atoms): 5 s on 16 vCPUs (AMD EPYC).", "HSE06 band edges of a bulk crystal in our DFT code (12 atoms): 39 s on 16 vCPUs (AMD EPYC).", "r²SCAN+rVV10 relaxation of a slab in our DFT code, 2 runs (96 to 156 atoms): 285 to 4,016 s each on 16 vCPUs (AMD EPYC, Intel Xeon).", "r²SCAN+rVV10 single point of a slab in our DFT code, 2 runs (96 to 156 atoms): 160 to 935 s each on 16 vCPUs (AMD EPYC).", "r²SCAN+rVV10 relaxation of a slab in our DFT code (60 atoms): 39 s on 16 vCPUs (AMD EPYC).", "r²SCAN+rVV10 single point of a slab in our DFT code (60 atoms): 20 s on 16 vCPUs (AMD EPYC)."]}